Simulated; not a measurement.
{"title": "Diffusion of Au through IrO₂, as an interstitial", "series": ["Au in conducting borides, oxides and phosphides, between the sites", "Guests in IrO₂, between the sites"], "method": "Plane-wave PAW DFT in our DFT code, in a neutral periodic cell of the ideal crystal, of fixed size, at 0 K, with no zero-point energy or spin–orbit coupling. The learned potential PET-MAD-S 1.6 proposed starting structures, and gives none of the values. r²SCAN relaxed them with quicker settings: a 2×2×2 k-mesh, a smearing of 0.2 eV, coarser grids, larger cores for a host's late metals, and plane waves that fade out around 390 eV. r²SCAN's energies are single points at those structures, on a 5×5×5 mesh (interpolated from a coarser one) with that cutoff at 570 eV and a search for lower electronic and magnetic states, and are extrapolated from a smearing of 0.1 eV to none. PBEsol, RPBE and optB86b-vdW gave single points on the coarse mesh, with spin only where r²SCAN has moments and with those structures stretched to each one's own lattice, and take r²SCAN's correction for the mesh.", "search": "The potential found 10 forms and tried 45 paths between them. r²SCAN then made 10 relaxations, screened the saddles that could matter by single points, and made 4 climbing-image elastic bands, from bent starts. No saddle's vibrations were calculated. The search lets the guest push out a host atom that stays near, but adds no other defect to the ideal crystal. This is diffusion through the perfect lattice, while in a real film grain boundaries are often much faster.", "definitions": "The migration barrier is the highest saddle of the lowest path found on which the guest can travel without end, over the defect's lowest form. The highest saddle over the guest's own element is the solution energy plus the barrier. The guest comes from face-centred cubic Au. A relaxation volume is by how much the defect would swell the crystal at a fixed shape (which the bulk modulus also assumes), and directions are on the conventional cell's three axes.", "known_errors": "Interstitials' barriers in compounds haven't been checked against measurements. In tests, a final mesh 1.6 times as dense moved 9 barriers by 0.01 eV on average (0.4% of their size, and 0.03 eV at most), and 21 vacancies' formation energies by 0.03 eV on average (1.4% of their size, and 0.13 eV at most). Cells of twice the size moved 14 barriers by 0.09 eV on average (3.0% of their size, and 0.39 eV at most), and 12 vacancies' formation energies by 0.07 eV on average (2.3% of their size, and 0.29 eV at most). VASP in our DFT code's place moved 7 barriers by 0.01 eV on average (0.3% of their size, and 0.02 eV at most), and 4 vacancies' formation energies by 0.01 eV on average (0.3% of their size, and 0.02 eV at most). The search can miss a lower path or form. Of 53 routes that a test searched again, twice as hard and with other potentials, 4 ended with a saddle or a resting form over 0.1 eV lower, and 2 with one that much higher, by up to 23% of the barrier. ", "doubts": ["Some of these results are doubtful; see the notes after them."], "host": {"name": "IrO₂", "structure": "rutile", "space_group": "P4_2/mnm (136)", "r²SCAN lattice constants, Å": [4.488, 4.488, 3.161], "r²SCAN bulk modulus, GPa": 305, "supercell": "144 sites, at least 12.69 Å from their images", "formation energy, eV per atom": {"r²SCAN": -0.95, "PBEsol": -0.88, "RPBE": -0.61, "optB86b-vdW": -0.95}, "r²SCAN mean Bader charges, e": {"Ir": 1.86, "O": -0.93}, "r²SCAN chemical potentials, in eV from the pure elements'": {"Ir-rich": {"Ir": 0.0, "O": -1.43}, "O-rich": {"Ir": -2.86, "O": 0.0}}}, "values": {"migration barrier, eV": {"r²SCAN": 0.07, "PBEsol": 0.05, "RPBE": 0.08, "optB86b-vdW": 0.05}, "solution energy, eV": {"r²SCAN": 7.2, "PBEsol": 7.14, "RPBE": 6.99, "optB86b-vdW": 6.97}, "highest saddle over the guest's own element, eV": {"r²SCAN": 7.27, "PBEsol": 7.19, "RPBE": 7.07, "optB86b-vdW": 7.02}, "directions": "That barrier is for travel along [0 0 1] or any equivalent.", "migration barrier in all three dimensions, eV": {"r²SCAN": 2.04, "PBEsol": 2.02, "RPBE": 1.81, "optB86b-vdW": 1.97}, "agreement": "r²SCAN, PBEsol, RPBE and optB86b-vdW put the migration barrier from 0.05 to 0.08 eV, a spread of 43% of r²SCAN's value."}, "rates": {"about": "Each is log₁₀ of a rate in s⁻¹, as ν exp(−E/kT) with that functional's energy. ν is 1.7 THz, the frequency in a sine-shaped well of the limiting hop's r²SCAN height, length and mass. That leaves out the entropy and the number of equivalent hops, which can add two or more decades, and an error of 0.1 eV is 0.75 decades at 400 °C. Where the barrier is under a few kT, this law doesn't hold.", "one interstitial's passages over the highest saddle": {"100 °C": {"r²SCAN": 11.3, "PBEsol": 11.5, "RPBE": 11.2, "optB86b-vdW": 11.5}, "400 °C": {"r²SCAN": 11.7, "PBEsol": 11.8, "RPBE": 11.7, "optB86b-vdW": 11.8}, "800 °C": {"r²SCAN": 11.9, "PBEsol": 12.0, "RPBE": 11.9, "optB86b-vdW": 12.0}}}, "the lowest form, in r²SCAN": {"form": "The guest lies off the sites, 1.63 Å from the nearest.", "guest's nearest atoms' distances, Å": {"O": [2.0, 2.0, 2.52, 2.52, 2.52, 2.52], "Ir": [2.46, 2.46]}, "guest's Bader charge, e": 0.66, "guest's Bader volume, Å³": 14.0, "guest's moment, μB": 0.0, "relaxation volume, Å³": 14.9, "atoms around the guest (x y z from it, Å)": "O -1.64 -1.15 0.00; O 1.64 1.15 -0.01; Ir 0.07 -2.46 -0.01; Ir -0.07 2.46 -0.01; O 1.05 -1.61 1.62; O -1.05 1.61 1.62; O 1.05 -1.61 -1.63; O -1.05 1.61 -1.63; Ir -2.31 0.00 1.61; Ir 2.31 0.01 1.61; Ir -2.31 0.00 -1.62; Ir 2.31 0.01 -1.62; O 3.16 -0.83 -0.01; O -3.16 0.83 -0.01"}, "the highest saddle, in r²SCAN": {"on a hop in which": "the guest moves 0.78 Å", "guest's nearest atoms' distances, Å": {"O": [2.09, 2.09, 2.37, 2.37, 2.67, 2.67], "Ir": [2.47, 2.47, 2.63, 2.63]}, "guest's Bader charge, e": 0.61, "guest's Bader volume, Å³": 14.1, "guest's moment, μB": 0.0, "relaxation volume, Å³": 14.2, "atoms around the guest (x y z from it, Å)": "O 1.67 1.18 -0.44; O -1.67 -1.18 -0.44; O 1.12 -1.68 1.24; O -1.12 1.68 1.24; Ir 0.05 -2.43 -0.42; Ir -0.05 2.43 -0.42; Ir -2.34 -0.01 1.22; Ir 2.34 0.01 1.22; O 0.95 -1.49 -2.00; O -0.95 1.49 -2.00; Ir -2.30 -0.02 -2.00; Ir 2.30 0.02 -2.00; O -1.37 -0.87 2.76; O 1.37 0.87 2.76; O -3.16 0.83 -0.40; O 3.16 -0.83 -0.40"}, "path": {"about": "Energies here are r²SCAN's with the quicker settings, over form A, which is the lowest with the final ones. These hops can be repeated without end, and each round advances the guest by 1.58 Å along [0 0 1] on average.", "forms": {"A": {"energy, eV": 0.0, "form": "The guest lies off the sites, 1.63 Å from the nearest."}, "B": {"energy, eV": 0.02, "form": "The guest lies off the sites, 1.81 Å from the nearest."}}, "hops": [{"from": "A", "to": "B", "in which": "the guest moves 0.78 Å", "top, eV": 0.07}, {"from": "B", "to": "A", "in which": "the guest moves 0.78 Å", "top, eV": 0.07}]}, "notes_on_the_results": {"doubts": ["The final run for another saddle fell 0.25 eV into another electronic or magnetic state, and the atoms weren't relaxed again."]}, "run_times": ["r²SCAN relaxation of the perfect supercell, in our DFT code (144 atoms): 59 s on 16 vCPUs (AMD EPYC).", "r²SCAN single points at the full cutoff, on the fine mesh with a search for lower electronic states, and on the coarse mesh, in our DFT code, 5 runs (144 to 145 atoms): 539 to 1,704 s each on 32 vCPUs (AMD EPYC, Intel Xeon).", "single points in PBEsol, RPBE, optB86b-vdW, in our DFT code, 2 runs (144 to 145 atoms): 159 to 11,132 s each on 8 vCPUs (AMD EPYC, Intel Xeon).", "relaxations of a reference crystal or molecule in each functional, in our DFT code, 8 runs (1 to 6 atoms): 8 to 46 s each on 8 vCPUs (AMD EPYC, Intel Xeon).", "a search for forms and paths with the learned potential PET-MAD-S 1.6, which only proposes structures (145 atoms): 5,156 s on 8 vCPUs (Intel Xeon).", "a stretch of the search for the lowest path, which is many r²SCAN relaxations and elastic bands, in our DFT code, 2 runs (145 atoms): 1,486 to 3,068 s each on 16 vCPUs (Intel Xeon)."]}